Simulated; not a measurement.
{"subject": "Diffusion of Hf along the Σ11 (113)[1-10] symmetric tilt boundary of Rh (fcc)", "series": ["Solutes and the host's own atoms diffusing along the Σ11 (113)[1-10] symmetric tilt boundary of Rh (fcc), in which the moving element changes", "Diffusion of Hf along grain boundaries of Rh (fcc), in which the boundary changes", "Diffusion of Hf along the Σ11 (113)[1-10] symmetric tilt boundary of metals, in which the host changes"], "method": "Plane-wave PAW r²SCAN, at a cutoff of 450 eV, with no spin–orbit coupling, zero-point energy, tunnelling or entropy. The periodic cell has 168 sites and one defect, 8.9 Å from its images. Its size is fixed, as are the atoms at its second boundary, 13.9 Å away. The perfect crystal's cell has 108 sites, and meshes that are about as dense. A learned potential proposed the defect's forms and the hops between them, some of several atoms at once, within about 4.5 Å of the boundary. An optimiser of ours then relaxed on r²SCAN's forces the forms that might be lowest, and the forms and saddles of the lowest routes, aiming at 0.03 eV/Å, on 5 k-points and with a Gaussian smearing of 0.25 eV. Those runs had no spin. It passed by those of the host's hops that the potential, corrected by the case's DFT results, put about 0.3 eV or more under their route's top. Hops in which atoms pass from site to site in a ring round the cell were left out. Each relaxed hop was traced from end to end, in steps that move no atom by more than about 1 Å, so a short one may have no points but its ends and its top. No frequencies were calculated. Each energy is a single point on 24 k-points, with a search for lower electronic states, extrapolated from a smearing of 0.15 eV. There the program solves a few k-points and interpolates to the rest, and the search's trials take a coarser mesh. The other methods are such single points on r²SCAN's deciding structures, on 24 k-points, scaled to their own volume of Rh: PBEsol (360 eV, lengths × 0.9943) and RPBE (360 eV, lengths × 1.0142). Lengths, charges and moments are r²SCAN's. A route is a chain of hops that carries Hf on without end, at least partly along the named direction, and its migration barrier is its highest point over that defect's lowest form. A guest and its vacancy or extra atom travel together, within about half the cell's width, so routes on which they part are left out. Each activation energy counts from the lowest state in its own cell, so where the boundary binds the mover it can have a higher one than the crystal and still carry more. An activation energy adds the cost of forming that defect from the lowest state of Hf in the same cell, with the host's atoms taken from or given to the perfect crystal.", "known_errors": "In random cases without a gap, a second search, twice as hard and on another potential, changed the easiest direction's value by 0.03 eV on average (2% of the mean value), and by over 0.1 eV in 4 of 32, and the other direction's by 0.02 eV on average (1% of the mean value), and by over 0.1 eV in 3 of 32. In tests, mostly of metals' grain boundaries, a new search in a cell of about twice the area changed the easiest direction's value by 0.15 eV on average (8% of the mean value), and by over 0.1 eV in 7 of 12, and the other direction's by 0.13 eV on average (6% of the mean value), and by over 0.1 eV in 3 of 11. One ordered boundary or interface at 0 K isn't a real one, which is more disordered and has many routes.", "lab_check": "This sort missed its lab check, of activation energies in metals. Differences between guests in one metal were off by 0.41 eV, or 148% of their measured size. Differences between metals' self-diffusion were off by 0.50 eV, or 54% of their measured size. Most guests' measurements are of the triple product, which includes segregation, and were compared with the route's top over the guest in the perfect crystal. The median of three of our higher-energy boundaries stood for a polycrystal. Each was taken in its easiest direction, though a real polycrystal needs the harder ones too.", "clean_boundary": {"method": "r²SCAN", "crystal": "fcc", "sigma": 11, "disorientation_deg": 50.48, "energy_J_m2": 0.515, "excess_volume_A": 0.12, "work_of_separation_J_m2": 4.86, "roomiest_hole_radius_A": 2.05, "roomiest_hole_radius_in_the_bulk_A": 1.9, "repeat_in_coincidence_cells": 1, "found_by": "A search of 3,020 trials on interatomic potentials, ranked by the learned PET-MAD, varied the grains' slide, the boundary's number of atoms and its repeat, at the crystal's composition. r²SCAN relaxed the lowest candidates, and this is the lowest of those that ended soundly, or the simplest that ties with it."}, "in_the_perfect_crystal": [{"defect": "Hf on a site", "searched": {"PET-MAD": {"starts": 5, "forms": 1}, "r²SCAN": {"forms": 1}}, "forms": [{"form": "A", "Hf": {"neighbours_A": {"Rh": [2.71, 2.71, 2.72, 2.72, 2.72, 2.72, 2.72, 2.72, 2.72, 2.72, 2.72, 2.72]}, "next_atom_beyond_those_A": 3.79, "Voronoi_volume_A3": 14.2, "from_the_nearest_Rh_site_A": 0.0, "Bader_charge_e": 1.77}, "over_the_lowest_form_eV": {"r²SCAN": 0.0}}], "lowest_form_over_the_lowest_state_of_Hf_here_eV": {"r²SCAN": 0.0, "PBEsol": 0.0, "RPBE": 0.0}}, {"defect": "Hf in place of Rh, with one Rh vacancy", "searched": {"PET-MAD": {"starts": 20, "forms": 5, "paths": 14}, "r²SCAN": {"forms": 3, "paths": 2, "further_tops_looked_at": 1}}, "forms": [{"form": "A", "Hf": {"neighbours_A": {"Rh": [2.7, 2.7, 2.7, 2.7, 2.72, 2.72, 2.73, 2.73, 2.73, 2.73, 2.74, 2.77]}, "next_atom_beyond_those_A": 3.75, "Voronoi_volume_A3": 14.3, "from_the_nearest_Rh_site_A": 0.05, "Bader_charge_e": 1.78}, "emptiest_Rh_site_before_it_was_emptied": {"neighbours_A": {"Rh": [2.69, 2.69, 2.69, 2.69, 2.69, 2.69, 2.69, 2.69, 2.69, 2.69, 2.69, 2.69]}, "next_atom_beyond_those_A": 3.8, "Voronoi_volume_A3": 13.7}, "nearest_atom_to_that_site_now_A": 2.58, "Hf_to_that_A": 5.32, "over_the_lowest_form_eV": {"r²SCAN": 0.0}}, {"form": "B", "Hf": {"neighbours_A": {"Rh": [2.66, 2.66, 2.66, 2.66, 2.71, 2.71, 2.77, 2.77, 2.77, 2.77, 2.83]}, "next_atom_beyond_those_A": 3.64, "Voronoi_volume_A3": 15.5, "from_the_nearest_Rh_site_A": 0.15, "Bader_charge_e": 1.78}, "emptiest_Rh_site_before_it_was_emptied": {"neighbours_A": {"Rh": [2.69, 2.69, 2.69, 2.69, 2.69, 2.69, 2.69, 2.69, 2.69, 2.69, 2.69, 2.69]}, "next_atom_beyond_those_A": 3.8, "Voronoi_volume_A3": 13.7}, "nearest_atom_to_that_site_now_A": 2.54, "Hf_to_that_A": 2.54, "over_the_lowest_form_eV": {"r²SCAN": 0.06}}, {"form": "C", "Hf": {"neighbours_A": {"Rh": [2.71, 2.71, 2.71, 2.71, 2.71, 2.72, 2.72, 2.72, 2.72, 2.72, 2.73, 2.74]}, "next_atom_beyond_those_A": 3.78, "Voronoi_volume_A3": 14.2, "from_the_nearest_Rh_site_A": 0.01, "Bader_charge_e": 1.77}, "emptiest_Rh_site_before_it_was_emptied": {"neighbours_A": {"Rh": [2.69, 2.69, 2.69, 2.69, 2.69, 2.69, 2.69, 2.69, 2.69, 2.69, 2.69, 2.69]}, "next_atom_beyond_those_A": 3.8, "Voronoi_volume_A3": 13.7}, "nearest_atom_to_that_site_now_A": 2.63, "Hf_to_that_A": 4.65, "over_the_lowest_form_eV": {"r²SCAN": 0.19}}], "lowest_form_over_the_lowest_state_of_Hf_here_eV": {"r²SCAN": 1.67, "PBEsol": 1.91, "RPBE": 1.57}, "main_hops": [{"hop": 1, "between_forms": ["B", "B"], "atoms_that_move_A": [["Hf", 2.39]], "Hf_at_the_top": {"neighbours_A": {"Rh": [2.49, 2.49, 2.49, 2.49, 2.95, 2.95, 2.95, 2.96]}, "next_atom_beyond_those_A": 3.52, "Voronoi_volume_A3": 17.6, "Bader_charge_e": 1.8}, "top_over_its_two_ends_eV": {"r²SCAN": [1.15, 1.15]}, "top_over_the_lowest_form_eV": {"r²SCAN": 1.21}}, {"hop": 2, "between_forms": ["B", "C"], "atoms_that_move_A": [["Rh", 2.59]], "Rh_at_the_top": {"neighbours_A": {"Rh": [2.46, 2.46, 2.47, 2.48]}, "next_atom_beyond_those_A": 2.86, "Voronoi_volume_A3": 17.2, "Bader_charge_e": 0.03}, "top_over_its_two_ends_eV": {"r²SCAN": [1.82, 1.69]}, "top_over_the_lowest_form_eV": {"r²SCAN": 1.88}}], "lowest_route_in_any_direction": {"hops_in_a_repeat": 7, "repeat_A": 2.69, "highest_hop": 2, "migration_barrier_eV": {"r²SCAN": 1.88, "PBEsol": 1.96, "RPBE": 1.71}}}, {"defect": "Hf as an interstitial, or on a site beside an interstitial Rh atom", "not_calculated": "The learned potential put this defect's forms, and any routes that it found, over 1 eV above another's."}], "at_the_boundary": [{"defect": "Hf on a site", "searched": {"PET-MAD": {"starts": 20, "forms": 4}, "r²SCAN": {"forms": 2}}, "forms": [{"form": "A", "Hf": {"height_A": 0.0, "neighbours_A": {"Rh": [2.71, 2.71, 2.73, 2.73, 2.73, 2.73, 2.74, 2.74, 2.81, 2.81, 2.81, 2.82]}, "next_atom_beyond_those_A": 3.77, "Voronoi_volume_A3": 15.0, "from_the_nearest_Rh_site_A": 0.07, "Bader_charge_e": 1.79}, "over_the_lowest_form_eV": {"r²SCAN": 0.0}}], "lowest_form_over_the_lowest_state_of_Hf_here_eV": {"r²SCAN": 0.0, "PBEsol": 0.0, "RPBE": 0.0}}, {"defect": "Hf in place of Rh, with one Rh vacancy", "searched": {"PET-MAD": {"starts": 103, "forms": 77, "paths": 258}, "r²SCAN": {"forms": 12, "paths": 12, "further_tops_looked_at": 13}}, "forms": [{"form": "A", "Hf": {"height_A": 0.64, "neighbours_A": {"Rh": [2.61, 2.65, 2.65, 2.77, 2.77, 2.87, 2.88, 2.95, 3.15, 3.15, 3.26, 3.26]}, "next_atom_beyond_those_A": 3.61, "Voronoi_volume_A3": 18.0, "from_the_nearest_Rh_site_A": 0.63, "Bader_charge_e": 1.85}, "emptiest_Rh_site_before_it_was_emptied": {"height_A": 1.27, "neighbours_A": {"Rh": [2.53, 2.65, 2.65, 2.65, 2.65, 2.66, 2.69, 2.69, 2.74, 2.74, 2.74]}, "next_atom_beyond_those_A": 3.69, "Voronoi_volume_A3": 14.1}, "nearest_atom_to_that_site_now_A": 1.91, "Hf_to_that_A": 1.91, "over_the_lowest_form_eV": {"r²SCAN": 0.0}}, {"form": "B", "Hf": {"height_A": 1.2, "neighbours_A": {"Rh": [2.53, 2.63, 2.64, 2.69, 2.69, 2.76, 2.79, 2.81, 2.84, 2.9]}, "next_atom_beyond_those_A": 3.38, "Voronoi_volume_A3": 16.2, "from_the_nearest_Rh_site_A": 0.23, "Bader_charge_e": 1.78}, "emptiest_Rh_site_before_it_was_emptied": {"height_A": 1.27, "neighbours_A": {"Rh": [2.53, 2.65, 2.65, 2.65, 2.65, 2.66, 2.69, 2.69, 2.74, 2.74, 2.74]}, "next_atom_beyond_those_A": 3.69, "Voronoi_volume_A3": 14.1}, "nearest_atom_to_that_site_now_A": 2.39, "Hf_to_that_A": 2.47, "over_the_lowest_form_eV": {"r²SCAN": 0.54}}, {"form": "C", "Hf": {"height_A": 0.04, "neighbours_A": {"Rh": [2.68, 2.69, 2.73, 2.73, 2.73, 2.75, 2.76, 2.77, 2.77, 2.78, 2.81]}, "next_atom_beyond_those_A": 3.77, "Voronoi_volume_A3": 15.7, "from_the_nearest_Rh_site_A": 0.07, "Bader_charge_e": 1.78}, "emptiest_Rh_site_before_it_was_emptied": {"height_A": 1.27, "neighbours_A": {"Rh": [2.53, 2.65, 2.65, 2.65, 2.65, 2.66, 2.69, 2.69, 2.74, 2.74, 2.74]}, "next_atom_beyond_those_A": 3.69, "Voronoi_volume_A3": 14.1}, "nearest_atom_to_that_site_now_A": 2.43, "Hf_to_that_A": 2.71, "over_the_lowest_form_eV": {"r²SCAN": 0.63}}, {"form": "D", "Hf": {"height_A": 1.19, "neighbours_A": {"Rh": [2.53, 2.7, 2.7, 2.71, 2.71, 2.72, 2.72, 2.73, 2.75, 2.75, 2.75]}, "next_atom_beyond_those_A": 3.62, "Voronoi_volume_A3": 14.6, "from_the_nearest_Rh_site_A": 0.08, "Bader_charge_e": 1.75}, "emptiest_Rh_site_before_it_was_emptied": {"height_A": 1.27, "neighbours_A": {"Rh": [2.53, 2.65, 2.65, 2.65, 2.65, 2.66, 2.69, 2.69, 2.74, 2.74, 2.74]}, "next_atom_beyond_those_A": 3.69, "Voronoi_volume_A3": 14.1}, "nearest_atom_to_that_site_now_A": 2.4, "Hf_to_that_A": 3.64, "over_the_lowest_form_eV": {"r²SCAN": 0.74}}, {"form": "E", "Hf": {"height_A": 1.13, "neighbours_A": {"Rh": [2.51, 2.67, 2.67, 2.71, 2.72, 2.74, 2.79, 2.8, 2.8, 2.8]}, "next_atom_beyond_those_A": 3.47, "Voronoi_volume_A3": 16.2, "from_the_nearest_Rh_site_A": 0.19, "Bader_charge_e": 1.77}, "emptiest_Rh_site_before_it_was_emptied": {"height_A": 0.0, "neighbours_A": {"Rh": [2.69, 2.69, 2.72, 2.72, 2.72, 2.72, 2.74, 2.74, 2.74, 2.74, 2.74, 2.74]}, "next_atom_beyond_those_A": 3.84, "Voronoi_volume_A3": 14.5}, "nearest_atom_to_that_site_now_A": 2.57, "Hf_to_that_A": 2.57, "over_the_lowest_form_eV": {"r²SCAN": 0.91}}, {"form": "F", "Hf": {"height_A": 1.18, "neighbours_A": {"Rh": [2.53, 2.7, 2.71, 2.72, 2.72, 2.73, 2.74, 2.74, 2.74, 2.75, 2.76]}, "next_atom_beyond_those_A": 3.62, "Voronoi_volume_A3": 14.8, "from_the_nearest_Rh_site_A": 0.08, "Bader_charge_e": 1.76}, "emptiest_Rh_site_before_it_was_emptied": {"height_A": 0.0, "neighbours_A": {"Rh": [2.69, 2.69, 2.72, 2.72, 2.72, 2.72, 2.74, 2.74, 2.74, 2.74, 2.74, 2.74]}, "next_atom_beyond_those_A": 3.84, "Voronoi_volume_A3": 14.5}, "nearest_atom_to_that_site_now_A": 2.61, "Hf_to_that_A": 4.66, "over_the_lowest_form_eV": {"r²SCAN": 0.96}}], "lowest_form_over_the_lowest_state_of_Hf_here_eV": {"r²SCAN": 0.98, "PBEsol": 1.1, "RPBE": 0.92}, "main_hops": [{"hop": 1, "between_forms": ["B", "B"], "atoms_that_move_A": [["Hf", 2.25]], "Hf_at_the_top": {"height_A": 1.07, "neighbours_A": {"Rh": [2.51, 2.53, 2.57, 2.65, 2.65, 2.9, 2.9, 2.99, 3.0]}, "next_atom_beyond_those_A": 3.54, "Voronoi_volume_A3": 17.3, "Bader_charge_e": 1.8}, "top_over_its_two_ends_eV": {"r²SCAN": [0.45, 0.45]}, "top_over_the_lowest_form_eV": {"r²SCAN": 0.99}}, {"hop": 2, "between_forms": ["A", "D"], "atoms_that_move_A": [["Rh", 2.59]], "Rh_at_the_top": {"height_A": 1.14, "neighbours_A": {"Rh": [2.47, 2.54, 2.59, 2.77, 2.8, 2.81], "Hf": [2.5]}, "next_atom_beyond_those_A": 3.11, "Voronoi_volume_A3": 16.8, "Bader_charge_e": -0.17}, "top_over_its_two_ends_eV": {"r²SCAN": [1.45, 0.71]}, "top_over_the_lowest_form_eV": {"r²SCAN": 1.45}}, {"hop": 3, "between_forms": ["E", "C"], "atoms_that_move_A": [["Hf", 2.54]], "Hf_at_the_top": {"height_A": 0.68, "neighbours_A": {"Rh": [2.47, 2.48, 2.5, 2.59, 2.85, 2.88, 2.89]}, "next_atom_beyond_those_A": 3.39, "Voronoi_volume_A3": 18.1, "Bader_charge_e": 1.78}, "top_over_its_two_ends_eV": {"r²SCAN": [1.05, 1.33]}, "top_over_the_lowest_form_eV": {"r²SCAN": 1.96}}, {"hop": 4, "between_forms": ["B", "one that isn't listed"], "atoms_that_move_A": [["Rh", 2.7]], "Rh_at_the_top": {"height_A": 0.67, "neighbours_A": {"Rh": [2.34, 2.47, 2.51]}, "next_atom_beyond_those_A": 2.78, "Voronoi_volume_A3": 18.2, "Bader_charge_e": -0.04}, "top_over_the_lowest_form_eV": {"r²SCAN": 2.24}}, {"hop": 5, "between_forms": ["B", "F"], "atoms_that_move_A": [["Rh", 2.66]], "Rh_at_the_top": {"height_A": 0.73, "neighbours_A": {"Rh": [2.4, 2.42, 2.45, 2.6, 2.8, 2.8, 2.83]}, "next_atom_beyond_those_A": 3.38, "Voronoi_volume_A3": 17.4, "Bader_charge_e": 0.01}, "top_over_its_two_ends_eV": {"r²SCAN": [1.72, 1.3]}, "top_over_the_lowest_form_eV": {"r²SCAN": 2.26}}], "lowest_route_along_[1-10]": {"hops_in_a_repeat": 5, "repeat_A": {"[1-10]": 2.69, "[33-2]": 0.0}, "highest_hop": 2, "migration_barrier_eV": {"r²SCAN": 1.45, "PBEsol": 1.58, "RPBE": 1.34}}, "lowest_route_along_[33-2]": {"hops_in_a_repeat": 10, "repeat_A": {"[1-10]": 1.34, "[33-2]": 4.46}, "highest_hop": 5, "migration_barrier_eV": {"r²SCAN": 2.26, "PBEsol": 2.45, "RPBE": 2.07}}}, {"defect": "Hf as an interstitial, or on a site beside an interstitial Rh atom", "not_calculated": "The learned potential put this defect's forms, and any routes that it found, over 1 eV above another's."}], "result": {"in the perfect crystal": {"carried_in_r²SCAN_by": "Hf in place of Rh, with one Rh vacancy", "activation_energy_eV": {"r²SCAN": 3.54, "PBEsol": 3.87, "RPBE": 3.28}}, "along [1-10]": {"carried_in_r²SCAN_by": "Hf in place of Rh, with one Rh vacancy", "activation_energy_eV": {"r²SCAN": 2.43, "PBEsol": 2.67, "RPBE": 2.26}}, "along [33-2]": {"carried_in_r²SCAN_by": "Hf in place of Rh, with one Rh vacancy", "activation_energy_eV": {"r²SCAN": 3.25, "PBEsol": 3.55, "RPBE": 2.99}}, "segregation_energy_eV_negative_if_bound": {"r²SCAN": -0.22, "PBEsol": -0.27, "RPBE": -0.22}, "easiest_top_over_the_lowest_state_in_the_perfect_crystal_eV": {"r²SCAN": 2.21, "PBEsol": 2.4, "RPBE": 2.03}, "easiest_direction_less_the_perfect_crystal_eV": {"r²SCAN": -1.11, "PBEsol": -1.19, "RPBE": -1.02}, "agreement": "The methods agree on the sign. In r²SCAN, PBEsol and RPBE the activation energy is lower along the boundary. They span 0.17 eV, or 14% of the largest.", "with_the_segregation_energy_counted": {"about": "That difference plus the segregation energy is the change in the activation energy of the flux of Hf, while it's dilute and in equilibrium with the perfect crystal. A strongly bound one soon fills its sites, and then gains less.", "easiest_direction_less_the_perfect_crystal_eV": {"r²SCAN": -1.33, "PBEsol": -1.46, "RPBE": -1.25}, "agreement": "The methods agree on the sign. In r²SCAN, PBEsol and RPBE that flux has a lower activation energy along the boundary. They span 0.21 eV, or 14% of the largest."}, "log10_rates": {"about": "The common logarithm of (kT/h) exp(−E/kT), per second, with that activation energy as E. The prefactor is assumed, and entropies and correlation are left out, so it may be off by a few powers of ten.", "at_100_C": {"easiest direction": {"r²SCAN": -19.9, "PBEsol": -23.2, "RPBE": -17.6, "spread": 5.6}, "perfect crystal": {"r²SCAN": -34.9, "PBEsol": -39.4, "RPBE": -31.4, "spread": 8.0}}, "at_400_C": {"easiest direction": {"r²SCAN": -5.0, "PBEsol": -6.8, "RPBE": -3.8, "spread": 3.0}, "perfect crystal": {"r²SCAN": -13.4, "PBEsol": -15.8, "RPBE": -11.4, "spread": 4.4}}}}, "structures": {"of": "Hf in place of Rh, with one Rh vacancy, at the boundary, relaxed in r²SCAN", "cell_A": [[9.4061, 4.4566, 0.0], [0.0, 8.9132, 0.0], [0.0, 0.0, 27.7499]], "boundary_at_z_A": 13.87, "symbols": "Rh Rh Rh Rh Rh Rh Rh Rh Rh Rh Rh Rh Rh Rh Rh Rh Rh Rh Rh Rh Rh Rh Rh Rh Rh Rh Rh Rh Rh Rh Rh Rh Rh Rh Rh Rh Rh Rh Rh Rh Rh Rh Rh Rh Rh Rh Rh Rh Rh Rh Rh Rh Rh Rh Rh Rh Rh Rh Rh Rh Rh Rh Rh Rh Rh Rh Rh Rh Rh Rh Rh Rh Rh Rh Rh Rh Rh Rh Rh Rh Rh Rh Rh Rh Rh Rh Rh Rh Rh Rh Rh Rh Rh Rh Rh Rh Rh Rh Rh Rh Rh Rh Rh Rh Rh Rh Rh Rh Rh Rh Rh Rh Rh Rh Rh Rh Rh Rh Rh Rh Rh Rh Rh Rh Rh Rh Rh Rh Rh Rh Rh Rh Rh Rh Rh Rh Rh Rh Rh Rh Rh Rh Rh Rh Rh Rh Rh Rh Rh Rh Rh Rh Rh Rh Rh Rh Rh Rh Rh Rh Rh Rh Rh Rh Rh Rh Hf", "lowest_form_A": [[1.34, 3.24, 0.0], [2.69, 1.21, 1.27], [2.69, 1.21, 26.48], [2.69, 7.7, 0.0], [4.03, 5.67, 1.27], [4.03, 5.67, 26.48], [4.03, 12.15, 0.0], [5.38, 10.12, 1.27], [5.38, 10.12, 26.48], [5.38, 7.7, 0.0], [6.72, 5.67, 1.27], [6.72, 5.67, 26.48], [6.72, 12.15, 0.0], [8.06, 10.12, 1.27], [8.06, 10.12, 26.48], [8.06, 7.7, 0.0], [9.41, 5.67, 1.27], [9.41, 5.67, 26.48], [9.41, 12.15, 0.0], [10.75, 10.12, 1.27], [10.75, 10.12, 26.48], [2.69, 3.65, 2.33], [1.34, 1.63, 3.51], [1.34, 4.05, 4.65], [2.68, 2.03, 5.8], [1.34, 0.01, 6.95], [1.34, 2.44, 8.11], [2.68, 0.42, 9.24], [2.66, 2.85, 10.42], [1.34, 0.86, 11.6], [2.76, 1.18, 13.88], [1.34, 0.86, 16.17], [2.66, 2.84, 17.35], [2.68, 0.41, 18.51], [1.34, 2.44, 19.65], [1.34, 0.0, 20.8], [2.68, 2.02, 21.96], [1.34, 4.05, 23.1], [1.34, 1.63, 24.24], [2.69, 3.65, 25.42], [4.03, 8.11, 2.33], [2.69, 6.09, 3.51], [2.69, 8.51, 4.65], [4.03, 6.48, 5.8], [2.68, 4.46, 6.95], [2.69, 6.89, 8.09], [4.02, 4.87, 9.24], [4.03, 7.3, 10.36], [2.67, 5.25, 11.57], [2.7, 7.72, 12.6], [4.01, 5.66, 13.88], [2.7, 7.72, 15.16], [2.66, 5.23, 16.18], [4.03, 7.28, 17.38], [4.03, 4.86, 18.51], [2.69, 6.89, 19.66], [2.68, 4.46, 20.8], [4.03, 6.48, 21.95], [2.69, 8.51, 23.1], [2.69, 6.08, 24.24], [4.03, 8.1, 25.42], [5.37, 12.56, 2.33], [4.03, 10.54, 3.51], [4.03, 12.97, 4.65], [5.37, 10.94, 5.8], [4.03, 8.92, 6.94], [4.03, 11.35, 8.09], [5.37, 9.32, 9.24], [5.37, 11.76, 10.37], [4.02, 9.74, 11.54], [4.04, 12.14, 12.61], [5.4, 10.13, 13.88], [3.98, 12.15, 15.14], [4.02, 9.74, 16.21], [5.36, 11.75, 17.38], [5.37, 9.31, 18.51], [4.03, 11.35, 19.65], [4.03, 8.91, 20.81], [5.36, 10.94, 21.94], [4.03, 12.97, 23.1], [4.03, 10.54, 24.24], [5.37, 12.56, 25.42], [6.72, 8.11, 2.33], [5.38, 6.09, 3.51], [5.37, 8.51, 4.65], [6.72, 6.49, 5.8], [5.37, 4.46, 6.94], [5.37, 6.89, 8.08], [6.72, 4.87, 9.24], [6.72, 7.3, 10.37], [5.37, 5.27, 11.55], [5.35, 7.71, 12.61], [6.69, 5.68, 13.88], [5.37, 7.71, 15.14], [5.36, 5.27, 16.19], [6.72, 7.29, 17.38], [6.72, 4.85, 18.51], [5.38, 6.89, 19.66], [5.37, 4.46, 20.8], [6.72, 6.48, 21.94], [5.37, 8.51, 23.1], [5.38, 6.08, 24.24], [6.72, 8.11, 25.42], [8.06, 12.56, 2.33], [6.72, 10.54, 3.51], [6.72, 12.97, 4.65], [8.06, 10.94, 5.8], [6.72, 8.92, 6.94], [6.72, 11.34, 8.08], [8.07, 9.32, 9.24], [8.06, 11.76, 10.36], [6.72, 9.73, 11.56], [6.74, 12.17, 12.61], [8.07, 10.12, 13.88], [6.71, 12.16, 15.14], [6.73, 9.72, 16.19], [8.06, 11.74, 17.38], [8.06, 9.32, 18.51], [6.72, 11.34, 19.66], [6.72, 8.91, 20.8], [8.06, 10.94, 21.95], [6.72, 12.97, 23.1], [6.72, 10.54, 24.24], [8.06, 12.56, 25.42], [9.4, 8.11, 2.33], [8.06, 6.09, 3.51], [8.06, 8.51, 4.65], [9.41, 6.49, 5.8], [8.07, 4.46, 6.94], [8.06, 6.89, 8.09], [9.41, 4.88, 9.24], [9.43, 7.3, 10.42], [8.07, 5.28, 11.54], [8.05, 7.68, 12.61], [9.33, 5.63, 13.88], [8.1, 7.7, 15.14], [8.07, 5.29, 16.21], [9.43, 7.3, 17.35], [9.41, 4.87, 18.51], [8.07, 6.89, 19.65], [8.06, 4.46, 20.81], [9.41, 6.48, 21.96], [8.06, 8.51, 23.1], [8.06, 6.08, 24.24], [9.4, 8.1, 25.42], [10.75, 12.56, 2.33], [9.4, 10.54, 3.51], [9.4, 12.97, 4.65], [10.75, 10.94, 5.8], [9.41, 8.92, 6.95], [9.4, 11.35, 8.09], [10.75, 9.32, 9.26], [10.75, 11.74, 10.38], [9.42, 9.71, 11.57], [9.39, 12.18, 12.6], [10.75, 10.3, 13.89], [9.38, 12.17, 15.16], [9.43, 9.69, 16.17], [10.75, 11.75, 17.37], [10.75, 9.33, 18.49], [9.4, 11.34, 19.66], [9.41, 8.91, 20.8], [10.75, 10.94, 21.95], [9.4, 12.96, 23.1], [9.4, 10.54, 24.24], [10.75, 12.56, 25.42], [1.34, 3.32, 13.23]], "top_of_the_easiest_route_A": [[1.34, 3.24, 0.0], [2.69, 1.21, 1.27], [2.69, 1.21, 26.48], [2.69, 7.7, 0.0], [4.03, 5.67, 1.27], [4.03, 5.67, 26.48], [4.03, 12.15, 0.0], [5.38, 10.12, 1.27], [5.38, 10.12, 26.48], [5.38, 7.7, 0.0], [6.72, 5.67, 1.27], [6.72, 5.67, 26.48], [6.72, 12.15, 0.0], [8.06, 10.12, 1.27], [8.06, 10.12, 26.48], [8.06, 7.7, 0.0], [9.41, 5.67, 1.27], [9.41, 5.67, 26.48], [9.41, 12.15, 0.0], [10.75, 10.12, 1.27], [10.75, 10.12, 26.48], [2.68, 3.65, 2.33], [1.34, 1.62, 3.51], [1.33, 4.04, 4.65], [2.67, 2.02, 5.79], [1.32, -0.01, 6.94], [1.33, 2.42, 8.11], [2.66, 0.39, 9.23], [2.66, 2.81, 10.4], [1.32, 0.76, 11.54], [2.75, 1.08, 13.83], [1.38, 0.91, 16.14], [2.73, 2.87, 17.47], [2.71, 0.44, 18.53], [1.36, 2.45, 19.67], [1.36, 0.02, 20.81], [2.7, 2.04, 21.97], [1.35, 4.07, 23.1], [1.35, 1.64, 24.24], [2.69, 3.65, 25.42], [4.03, 8.1, 2.33], [2.68, 6.08, 3.51], [2.67, 8.5, 4.65], [4.01, 6.47, 5.79], [2.67, 4.44, 6.94], [2.66, 6.87, 8.08], [4.0, 4.84, 9.25], [4.0, 7.28, 10.36], [2.67, 5.23, 11.57], [2.65, 7.65, 12.61], [4.01, 5.64, 13.91], [2.72, 7.74, 15.16], [2.74, 5.38, 16.3], [4.07, 7.35, 17.4], [4.08, 4.9, 18.52], [2.71, 6.92, 19.67], [2.7, 4.48, 20.82], [4.05, 6.5, 21.96], [2.7, 8.52, 23.11], [2.69, 6.09, 24.24], [4.04, 8.11, 25.42], [5.37, 12.56, 2.33], [4.02, 10.54, 3.51], [4.02, 12.96, 4.65], [5.35, 10.93, 5.8], [4.01, 8.9, 6.94], [4.02, 11.33, 8.07], [5.35, 9.3, 9.24], [5.33, 11.74, 10.4], [4.0, 9.72, 11.56], [3.98, 12.13, 12.8], [5.39, 10.13, 13.88], [2.25, 12.24, 15.02], [4.04, 9.82, 16.18], [5.37, 11.78, 17.36], [5.4, 9.36, 18.52], [4.06, 11.37, 19.68], [4.05, 8.94, 20.82], [5.39, 10.96, 21.96], [4.04, 12.98, 23.1], [4.04, 10.55, 24.24], [5.38, 12.57, 25.42], [6.71, 8.1, 2.33], [5.37, 6.08, 3.51], [5.36, 8.5, 4.64], [6.7, 6.47, 5.79], [5.35, 4.44, 6.94], [5.35, 6.87, 8.08], [6.68, 4.84, 9.24], [6.68, 7.27, 10.36], [5.33, 5.24, 11.58], [5.3, 7.68, 12.62], [6.68, 5.65, 13.9], [5.4, 7.73, 15.14], [5.38, 5.27, 16.2], [6.74, 7.31, 17.38], [6.75, 4.88, 18.51], [5.4, 6.92, 19.67], [5.4, 4.48, 20.82], [6.74, 6.5, 21.95], [5.39, 8.52, 23.1], [5.38, 6.09, 24.24], [6.72, 8.11, 25.42], [8.06, 12.56, 2.33], [6.71, 10.54, 3.51], [6.71, 12.96, 4.64], [8.04, 10.93, 5.8], [6.7, 8.9, 6.94], [6.69, 11.33, 8.09], [8.03, 9.3, 9.24], [8.02, 11.75, 10.36], [6.68, 9.71, 11.55], [6.71, 12.13, 12.63], [8.07, 10.1, 13.89], [6.7, 12.17, 15.15], [6.72, 9.75, 16.2], [8.09, 11.75, 17.37], [8.08, 9.33, 18.51], [6.74, 11.37, 19.66], [6.73, 8.94, 20.82], [8.07, 10.96, 21.95], [6.73, 12.98, 23.1], [6.73, 10.55, 24.24], [8.07, 12.57, 25.42], [9.4, 8.1, 2.33], [8.06, 6.08, 3.51], [8.05, 8.5, 4.65], [9.39, 6.47, 5.8], [8.04, 4.44, 6.94], [8.02, 6.87, 8.06], [9.38, 4.85, 9.23], [9.37, 7.27, 10.36], [8.04, 5.25, 11.54], [7.97, 7.66, 12.61], [9.32, 5.6, 13.86], [8.11, 7.71, 15.14], [8.09, 5.29, 16.2], [9.46, 7.32, 17.36], [9.43, 4.89, 18.5], [8.09, 6.91, 19.66], [8.08, 4.48, 20.81], [9.42, 6.5, 21.95], [8.07, 8.52, 23.1], [8.07, 6.1, 24.24], [9.41, 8.11, 25.42], [10.74, 12.56, 2.33], [9.4, 10.54, 3.51], [9.39, 12.96, 4.65], [10.73, 10.93, 5.79], [9.39, 8.9, 6.95], [9.38, 11.32, 8.08], [10.73, 9.3, 9.25], [10.72, 11.69, 10.36], [9.36, 9.72, 11.54], [9.37, 12.13, 12.61], [10.76, 10.16, 13.91], [9.42, 12.17, 15.15], [9.46, 9.7, 16.19], [10.78, 11.79, 17.38], [10.76, 9.35, 18.52], [9.42, 11.37, 19.66], [9.42, 8.94, 20.81], [10.76, 10.96, 21.96], [9.42, 12.98, 23.1], [9.41, 10.55, 24.24], [10.75, 12.56, 25.42], [1.22, 3.2, 12.74]]}, "run_times": ["search for forms and paths on the learned potential PET-MAD, 14 runs (107 to 168 atoms): 2 to 3,652 s each on 8 vCPUs (AMD EPYC, Intel Xeon).", "search for forms and paths on the learned potential PET-MAD, 2 runs (167 to 169 atoms): 859 to 8,357 s each on 16 vCPUs (AMD EPYC, Intel Xeon).", "force constants on the learned potential PET-MAD, from which DFT's optimiser starts, 12 runs (167 to 168 atoms): 51 to 257 s each on 8 vCPUs (AMD EPYC, Intel Xeon).", "r²SCAN relaxations of forms, paths and saddles in the DFT code, 13 runs (167 to 168 atoms): 13 to 103 s each on one H100.", "r²SCAN single point, with a search for lower electronic states, in the DFT code, 18 runs (107 to 168 atoms): 35 to 92 s each on one H100.", "PBEsol stresses of the perfect crystal, for its lattice, in the DFT code (1 atoms): 6 s on 16 vCPUs (AMD EPYC).", "PBEsol single point, with a search for lower electronic states, in the DFT code, 6 runs (167 to 168 atoms): 30 to 49 s each on one H100.", "RPBE stresses of the perfect crystal, for its lattice, in the DFT code (1 atoms): 5 s on 16 vCPUs (AMD EPYC).", "RPBE single point, with a search for lower electronic states, in the DFT code, 5 runs (167 to 168 atoms): 33 to 39 s each on one H100.", "r²SCAN single point, with a search for lower electronic states, in the DFT code, 2 runs (108 to 168 atoms): 39 to 84 s each on one H200.", "RPBE single point, with a search for lower electronic states, in the DFT code (168 atoms): 39 s on one H200.", "r²SCAN relaxations of forms, paths and saddles in the DFT code, 6 runs (107 to 108 atoms): 142 to 516 s each on 8 vCPUs (AMD EPYC, AMD EPYC 9755, Intel Xeon).", "PBEsol single point, with a search for lower electronic states, in the DFT code, 5 runs (107 to 108 atoms): 139 to 433 s each on 8 vCPUs (AMD EPYC, AMD EPYC 9755).", "RPBE single point, with a search for lower electronic states, in the DFT code, 5 runs (107 to 108 atoms): 259 to 417 s each on 8 vCPUs (AMD EPYC, AMD EPYC 9755)."]}